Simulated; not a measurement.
{"formula": "GdYS3", "space_group": "Pnma", "property": "magnetic ordering temperature, exchange couplings and magnons", "method": {"name": "r²SCAN fit to collinear orders' energies, with a classical Monte Carlo", "program": "The DFT code and UppASD 6.0.2", "known_error": "Our tests had too few crystals with such spins to give its error."}, "notes": ["The couplings are from the energies of collinear orders, with the relaxed crystal held. 12 runs were made, in cells of up to 40 atoms. The k-meshes have 12 to 24 points.", "The Curie–Weiss temperature is much rougher than an ordering temperature, and can have the wrong sign where couplings compete.", "A coupling's neighbours are the number of such pairs that an atom of its first site has, on average.", "With the same couplings, quantum spins S would have mean-field and Curie–Weiss temperatures (S + 1)/S times as large as these classical ones.", "The model leaves out the spins' dipolar energy, which matters where they order at a few kelvin.", "The remaining notes are on the crystal's structure and ground state.", "The gap in r²SCAN is typically 20 to 30% too narrow, by our tests.", "r²SCAN can choose the wrong magnetic order, or give one to a crystal that really has none."], "caution": "Some of these results are doubtful; see the notes after them.", "values": {"neel_temperature_K": 7.4, "mean_field_temperature_K": 13, "curie_weiss_temperature_K": -13, "model_keeps_the_order": true, "magnon_bandwidth_meV": 0.97, "fastest_magnon_speed_km_per_s": 0.54, "mean_spins_with_what_they_induce_μB": {"Gd": 7.0}, "chief_couplings": [{"pair": "Gd–Gd", "distance_Å": 3.93, "neighbours": 2, "spins": "opposed", "J_meV": -0.54}, {"pair": "Gd–Gd", "distance_Å": 5.55, "neighbours": 4, "spins": "opposed", "J_meV": -0.58}]}, "structure": {"cell": {"a": 7.345, "b": 3.92, "c": 15.244}, "sites": [["Gd", "4c", 0.1419, 0.25, 0.2038], ["Y", "4c", 0.2671, 0.25, 0.9572], ["S", "4c", 0.0113, 0.25, 0.3932], ["S", "4c", 0.1505, 0.25, 0.7822], ["S", "4c", 0.3756, 0.25, 0.5663]], "relaxed_in": "r²SCAN", "starting_structure": "a guess, made by putting other elements into another crystal's structure, and relaxing or resizing it with learned potentials"}, "ground_state": {"method": "r²SCAN", "program": "dft", "energy_above_hull_meV_per_atom": 5, "magnetic_order": "antiferromagnetic"}, "notes_on_the_results": {"notes": ["They are fitted to E = −Σ J e·e over pairs of unit vectors, so a positive J favours parallel spins. There are 5 couplings, out to 7.3 Å, which take in those of longer bonds. Of the couplings, 3 are too small to tell from none, and taken as none. The model lacks a coupling between spins two steps apart along a row of neighbours, at 7.8 Å, which no order in a merely doubled cell can show. The fit misses the energies by 0.03 meV per spin, where those energies span 3.4 meV per spin.", "All of one atom's couplings add up to: Gd +3.38 meV. In such a sum each counts as positive where it favours this order. In the model, parallel spins lie 3.4 meV per spin above this order, with the structure held.", "In the model this order is stable against every small turn, so no spiral, canting or other order lies lower. But the coupling that the model lacks, two steps along a row, can turn such an order into a spiral, and usually lowers the ordering temperature. So a spiral isn't ruled out for the crystal.", "In one direction its order has next to no stiffness, since its layers or chains are hardly coupled or since couplings cancel, and a lone layer or chain of such spins never quite orders. So the Monte Carlo's figure is only an estimate: the temperature at which the order spreads across the finite sample that was simulated, or across one of its layers. Whether and where the real crystal orders would depend on its anisotropy and on quantum fluctuations, which are left out.", "The magnons are from linear spin-wave theory without anisotropy. The long waves' speed in the slowest direction couldn't be settled.", "The remaining notes are on the crystal's structure and ground state.", "Only estimates put some other structures of this formula higher, so one may still be lower. They rest partly on a stored DFT result in the DFT code's r²SCAN+rVV10, shifted by a fit to the scale of the DFT code's r²SCAN, and partly on a structure that a learned potential relaxed, and DFT didn't."]}, "run_times": {"this_property": ["r²SCAN single point, 4 runs (20 atoms, 24 k-points, spin-polarised): 41 to 56 s each on 4 vCPUs (Intel Xeon), summing to 3.2 min.", "r²SCAN single point, 8 runs (40 atoms, spin-polarised): from 23 s (18 k-points) to 58 s (12 k-points) on 16 vCPUs (Intel Xeon), summing to 5.1 min.", "UppASD, classical Heisenberg Monte Carlo temperature scan with the model's ground state and spin waves (4 spins and 12 couplings per cell, supercells of some thousands of spins): 28 s on 16 vCPUs (AMD EPYC).", "Together these used 1.7 vCPU-hours."]}}